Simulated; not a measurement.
{"series": "Adsorption of CO on monoclinic HfO₂(001)", "what_changes": "how the surface is ended", "about": "These values are gathered from the members' own records, and the series may have further members that aren't given here. A pair of members is compared in the methods that have both. The methods disagree on it if two put it in opposite orders, each by more than any stated margin, and it's otherwise too close to tell if one is within that margin. Signs are counted likewise. A percentage is null where the mean size is within the margin. Agreement between methods doesn't show that they're right.", "quantities": [{"quantity": "adsorption energy, in eV", "methods_and_checks": ["Plane-wave PAW DFT, with one adsorbate in a periodic slab's cell. A learned potential proposed the poses, r²SCAN+rVV10 relaxed the best, and the other functionals took its lowest structure, which they relaxed again on metals and left as it was elsewhere, so another form may be lower in them. Each value is for the lowest structure found in which the adsorbate stays whole, counted from the clean slab and the free adsorbate, and is negative for binding. A member that reacted in every start, or in effect in its lowest structure, is missing. Reactions weren't searched for and no barrier was calculated, so a member with no remark on a lower product may be only metastable too. Members can also differ in their cell, as each one's coverage shows, and unlike surfaces in their slab's thickness and in how fully they're ended."], "members": [{"member": "bare monoclinic HfO₂(001)", "note": "0.9 per nm²; O bonded to the surface's Hf at 2.10 Å, with 1 Hf–O bond of the slab opened; counted from a metastable form of the clean slab", "r²SCAN+rVV10": -1.43, "rev-vdW-DF2": -1.13, "RPBE-D3": -0.71, "HSE06-D3": -1.46, "ωB97M-V": -1.12}, {"member": "fluorinated monoclinic HfO₂(001), with 7.6 bridging F per nm²", "note": "0.9 per nm²; C bonded to the surface's Hf at 2.51 Å; counted from a metastable form of the clean slab; its class is unchecked against measurements", "r²SCAN+rVV10": -0.63, "rev-vdW-DF2": -0.54, "RPBE-D3": -0.42, "HSE06-D3": -0.58, "ωB97M-V": -0.57}, {"member": "aminated monoclinic HfO₂(001), with 3.8 bridging NH₂ and 3.8 bridging OH per nm²", "note": "0.9 per nm²; C bonded to the surface's Hf at 2.50 Å; counted from a metastable form of the clean slab; its class is unchecked against measurements", "r²SCAN+rVV10": -0.46, "rev-vdW-DF2": -0.38, "RPBE-D3": -0.28, "HSE06-D3": -0.39, "ωB97M-V": -0.34}, {"member": "hydroxylated monoclinic HfO₂(001), with 7.6 bridging OH per nm²", "note": "0.9 per nm²; C bonded to the surface's Hf at 2.52 Å; its class is unchecked against measurements", "r²SCAN+rVV10": -0.46, "rev-vdW-DF2": -0.37, "RPBE-D3": -0.24, "HSE06-D3": -0.4, "ωB97M-V": -0.37}], "agreement": {"margin": 0.05, "all methods": {"on_each_member's_sign": {"agree": 4, "disagree": 0}, "on_each_pair's_order": {"agree": 5, "disagree": 0, "too_close_to_tell": 1}}, "rev-vdW-DF2 against r²SCAN+rVV10": {"on_each_member's_sign": {"agree": 4, "disagree": 0}, "on_each_pair's_order": {"agree": 5, "disagree": 0, "too_close_to_tell": 1}, "mean_difference": 0.14, "mean_absolute_difference_as_percent_of_the_mean_size": 18.8, "mean_absolute_difference_in_changes_between_members_as_percent_of_their_mean_size": 21.4}, "RPBE-D3 against r²SCAN+rVV10": {"on_each_member's_sign": {"agree": 4, "disagree": 0}, "on_each_pair's_order": {"agree": 5, "disagree": 0, "too_close_to_tell": 1}, "mean_difference": 0.333, "mean_absolute_difference_as_percent_of_the_mean_size": 44.6, "mean_absolute_difference_in_changes_between_members_as_percent_of_their_mean_size": 52.9}, "HSE06-D3 against r²SCAN+rVV10": {"on_each_member's_sign": {"agree": 4, "disagree": 0}, "on_each_pair's_order": {"agree": 5, "disagree": 0, "too_close_to_tell": 1}, "mean_difference": 0.0375, "mean_absolute_difference_as_percent_of_the_mean_size": 7.0, "mean_absolute_difference_in_changes_between_members_as_percent_of_their_mean_size": 10.1}, "ωB97M-V against r²SCAN+rVV10": {"on_each_member's_sign": {"agree": 4, "disagree": 0}, "on_each_pair's_order": {"agree": 5, "disagree": 0, "too_close_to_tell": 1}, "mean_difference": 0.145, "mean_absolute_difference_as_percent_of_the_mean_size": 19.5, "mean_absolute_difference_in_changes_between_members_as_percent_of_their_mean_size": 25.3}}}]}